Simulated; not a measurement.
{"solid": "PdF4", "about": "A crystal that was calculated as a possible film or rival in conductors' atomic layer deposition. It may be unstable, or no solid at these temperatures. It was relaxed from a database's structure, with no shaking. No other forms were searched, so this needn't be the lowest or the usual one.", "method": "Plane-wave PAW DFT, with no Hubbard U or spin–orbit coupling. rev-vdW-DF2 made the structures, and the other functionals are single points on those. Each energy had a search for lower electronic states, and is extrapolated to no smearing. optB88-vdW is close kin to rev-vdW-DF2, so their agreement shows little, and RPBE has no dispersion, which leaves layered and molecular crystals strained or unbound. Every functional's thermal terms come from rev-vdW-DF2's harmonic phonons (by phonopy), at a fixed volume, with no electronic, magnetic or configurational entropy. Melting, sublimation and other changes of phase are ignored.", "lab_check": "This sort of solid hasn't been checked against measurements here.", "formation_in_eV_an_atom": {"from": "solid Pd and F₂ as an ideal gas at 1 bar", "static_energy": {"rev-vdW-DF2": -1.25, "r²SCAN+rVV10": -1.393, "optB88-vdW": -1.316, "RPBE": -1.08}, "agreement_on_that": "The methods agree on the sign, and range over 0.31 eV an atom, or 25% of their mean.", "enthalpy_at_298_K": {"rev-vdW-DF2": -1.232, "r²SCAN+rVV10": -1.375, "optB88-vdW": -1.298, "RPBE": -1.063}, "free_energy_at_200_°C": {"rev-vdW-DF2": -0.916, "r²SCAN+rVV10": -1.059, "optB88-vdW": -0.983, "RPBE": -0.747}, "free_energy_at_300_°C": {"rev-vdW-DF2": -0.852, "r²SCAN+rVV10": -0.995, "optB88-vdW": -0.918, "RPBE": -0.682}, "free_energy_at_400_°C": {"rev-vdW-DF2": -0.788, "r²SCAN+rVV10": -0.931, "optB88-vdW": -0.854, "RPBE": -0.618}}, "in_rev-vdW-DF2": {"space_group": "Fdd2 (43)", "volume_in_Å³_an_atom": 12.69, "shortest_distances_in_Å": {"F–F": 2.71, "F–Pd": 1.862}, "structure": {"cell": {"a_Å": 5.562, "b_Å": 5.445, "c_Å": 6.614, "alpha": 53.875, "beta": 52.266, "gamma": 73.86}, "fractional_positions": "Pd 0.2424 0.2424 0.2576; Pd 0.9924 0.9924 0.0076; F 0.7486 0.7963 0.4317; F 0.7963 0.7486 0.0233; F 0.2988 0.7084 0.0193; F 0.7084 0.2988 0.9735; F 0.2765 0.2307 0.5416; F 0.2307 0.2765 0.9512; F 0.8183 0.2267 0.5014; F 0.2267 0.8183 0.4537"}, "phonons": {"atoms_in_the_supercell": 40, "highest_in_cm⁻¹_with_no_LO–TO_splitting": 637, "zero_point_energy_in_eV_an_atom": 0.057, "entropy_at_298_K_in_J/K_a_mole_of_formula_units": 117.4}}, "Kohn–Sham_gap_in_eV_on_the_k-mesh,_which_can_miss_the_band_edges_or_a_crossing": {"rev-vdW-DF2": 0.82, "r²SCAN+rVV10": 1.2, "optB88-vdW": 0.85, "RPBE": 0.85}, "doubts": ["All four functionals make solid Pd a weak ferromagnet, which the real metal isn't. The energies of formation count from that state."], "run_times": ["rev-vdW-DF2 relaxation of a crystal (10 atoms): 87 s on 16 vCPUs (Intel Xeon).", "rev-vdW-DF2 single point, with a search for lower electronic states (10 atoms): 30 s on 16 vCPUs (Intel Xeon).", "r²SCAN+rVV10 single point, with a search for lower electronic states (10 atoms): 235 s on 16 vCPUs (Intel Xeon).", "optB88-vdW single point, with a search for lower electronic states (10 atoms): 21 s on 16 vCPUs (AMD EPYC).", "RPBE single point, with a search for lower electronic states (10 atoms): 13 s on 16 vCPUs (AMD EPYC).", "rev-vdW-DF2 forces for phonopy's finite displacements, in the DFT code (40 atoms): 76 s on 16 vCPUs (Intel Xeon)."]}